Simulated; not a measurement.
{"material": "Cmcm ZrSi₂(001) on Cmc2₁ Al₄CO₄(010)", "family": "metals on semiconductors and insulators", "design": {"substrate": "Al4CO4", "film": "ZrSi2", "fit": 1}, "method": "One abrupt interface between two stoichiometric slabs in vacuum, at 0 K, with the film strained to the substrate. Indices are on the axes of each space group's standard setting. Each crystal was relaxed beforehand in r²SCAN+rVV10 in VASP. The learned potential PET-MAD ranked its faces and endings, and with D3 chose the arrangement, and but for magnetic metals and some other magnets set the film's thinning and inner displacements and each slab's far face, which DFT holds as they are. r²SCAN+rVV10 in our DFT code (PAW, 480 eV, dipole correction) relaxed up to 6 Å on each side of the interface, and the same atoms of each slab alone, for up to three pairs of endings. The values are those of the pair with the highest work of separation less the cost of its two cuts, which is the potential's less what the bare slabs gain in DFT. Band edges are those of the unstrained bulk crystals in HSE06, plus any spin–orbit shift from r²SCAN in VASP, lined up by the atoms' potentials in each slab's middle, and followed to the interface along any field there.", "check_against_measurements": {"summary": "The barriers were compared with published measurements on 249 pairs, whatever face was measured and with a pair's two barriers related by its measured gap, and were 0.45 eV off for electrons and 0.53 for holes (root mean square), with the largest misses on wide gaps. Their differences between two substrates under one metal beat predicting none, though for electrons only narrowly without the gaps of over 5 eV, but those between two metals on one substrate didn't: they were 0.44 eV off against 0.38, though 70% of those measured at 0.2 eV or more had the right sign. The works were compared with those of 62 pairs, mostly from liquid drops on ceramics or glass and then raised by 28% (the median by which the solid metals' calculated surface energies exceed their liquids' measured surface tensions), and were 0.76 J/m² too high on average, most of all on nitrides, SiC and diamond, and their differences were worse than predicting none (1.04 against 0.54 J/m²). The dipole is unchecked. Where two metals' barriers were calculated to differ by 0.65 eV or more, the measured difference was typically a third of that, so a ranking of metals is the calculation's, and may not hold in real contacts. The 25 electron barriers that were calculated at 0.6 eV or less, with 1.5 eV or more for holes, were 0.5 eV too low on average. About a fifth of the library was added after this comparison: most of its magnets, ordered alloys and semimetals, every crystal of over 24 atoms, and those with Pr, Nd or a noble gas. Eleven electron barriers with those metals, seven of them Cr's, were then 0.77 eV off, or 0.43 without Cr on BN, which was 2.2 eV too low. Three more were stopped unfinished.", "properties": {"electron barrier": {"bar": "missed, with an error in a change of substrate of 0.63 eV, against a bar of 0.40 and 1.31 for predicting no change", "least_change_taken_as_resolved": "0.65 eV"}, "hole barrier": {"bar": "missed, with an error in a change of substrate of 0.80 eV, against a bar of 0.40 and 1.71 for predicting no change", "least_change_taken_as_resolved": "0.8 eV"}}, "failed": {"a barrier's change between two metals on one substrate": "an error of 0.44 eV, against a bar of 0.40 and 0.38 for predicting no change", "work of separation": "an error in a change of 1.04 J/m², against a bar of 0.45 and 0.54 for predicting no change"}}, "known_limit": "Against measurements of liquid metals on crystals with a gap, this method's works of separation did worse than predicting no change. They are those of ideal, clean faces, and can be many times the measured ones, above all on diamond, SiC and nitrides.", "warnings": ["Nothing tests how far the two crystals would react in time, or whether this interface could be grown. Other faces, endings or oxygen contents can give very different values."], "caution": "Some of these results are doubtful; see the notes after them.", "substrate": {"formula": "Al4CO4", "space_group": "Cmc2_1", "lattice_lengths_A": [5.732, 8.5, 9.073], "face": "(010)", "cells_in_the_ending": 1, "outer_planes_before_relaxing": "O, Al₂C at 1.1 Å, Al at 1.7 Å, AlO₃ at 2.1 Å", "on_the_relaxed_bare_face": "each element's outermost atom lies at a depth of 0.0 Å for O, 0.5 Å for C and 0.8 Å for Al", "hse06_gap_eV": 5.21, "r2scan_rvv10_gap_without_spin_orbit_coupling_eV": 4.27, "spin_orbit_coupling_included": false, "bare_ionisation_energy_eV": 8.25, "bare_electron_affinity_eV": 3.04}, "film": {"formula": "ZrSi2", "space_group": "Cmcm", "lattice_lengths_A": [3.682, 14.811, 3.664], "face": "(001)", "cells_in_the_ending": 1, "outer_planes_before_relaxing": "ZrSi₂, ZrSi₂ at 1.8 Å", "on_the_relaxed_bare_face": "each element's outermost atom lies at a depth of 0.0 Å for Si and 0.1 Å for Zr", "note": "The lattice lengths are the unstrained crystal's, and the bare levels the strained film's.", "bare_work_function_eV": 4.32}, "fit": "4 cells of ZrSi₂(001) on 2 of Al₄CO₄(010), with [310] along [001], in 104.0 Å² and 264 atoms; the film is strained by −0.4% and −4.2% in the plane and +1.3% along its normal", "values": {"electron_barrier_eV": 1.54, "hole_barrier_eV": 3.67, "work_of_separation_J_per_m2": 0.98, "shortest_distance_across_A": 1.74, "interface_dipole_eV": -0.27}, "standard_errors": {}, "definitions": {"electron_barrier_eV": "The substrate's conduction edge less the Fermi level.", "hole_barrier_eV": "The Fermi level less the substrate's valence edge.", "work_of_separation_J_per_m2": "The energy to part the interface into two relaxed slabs, with the film still strained.", "shortest_distance_across_A": "The shortest distance between an atom of the substrate and one of the film.", "interface_dipole_eV": "How far joining raises the film's levels against the substrate's, from where a common vacuum level puts them."}, "search": ["the learned potential PET-MAD, with D3's dispersion, relaxed 32 placings, and has a work of separation of 1.16 J/m² for this one", "Al₄CO₄ ends, before relaxing and in one cell of its face, in O, Al₂C at 1.1 Å, Al at 1.7 Å, AlO₃ at 2.1 Å", "ZrSi₂ ends, before relaxing and in one cell of its face, in ZrSi₂, ZrSi₂ at 1.8 Å"], "other_endings": [], "bonding": "shortest distance across 1.74 Å (Si–O, the film's atom first); contacts within 1.17 times their covalent radii and 0.7 Å of both atoms' shortest: Si–O 1.0 per nm² at 1.74 Å, Si–C 1.0 per nm² at 1.93 Å, Zr–O 1.0 per nm² at 2.04 Å, Zr–C 1.0 per nm² at 2.27 Å, Si–Al 1.0 per nm² at 2.60 Å, Zr–Al 1.0 per nm² at 3.16 Å", "structure": {"cell_A": [[0.0, 9.073, 0.0], [-11.464, 0.0, 0.0], [0.0, 0.0, 48.0]], "symbols": "O C Al Al Al O O Al O O Al O O Al Al Al O C C O Al Al Al O O Al O O Al O O Al Al Al O C C O Al Al Al O O Al O O Al O O Al Al Al O C C O Al Al Al O O Al O O Al O O Al Al Al O C C O Al Al Al O O Al O O Al O O Al Al Al C O O C Al Al Al O O Al O O Al O O Al Al Al O C C O Al Al Al O O Al O O Al O O Al Al Al O C C O Al Al Al O O Al O O Al O O Al Al Al O C C O Al Al Al O O Al O O Al O O Al Al Al O C C O Al Al Al O O Al O O Al O O Al Al Al C O Zr Si Si Zr Si Si Zr Si Si Zr Si Si Zr Si Si Zr Si Si Zr Si Si Zr Si Si Zr Si Si Zr Si Si Zr Si Si Zr Si Si Zr Si Si Zr Si Si Zr Si Si Zr Si Si Zr Si Si Zr Si Si Zr Si Si Zr Si Si Zr Si Si Zr Si Si Zr Si Si Zr Si Si Zr Si Si Zr Si Si Zr Si Si Zr Si Si", "substrate_atoms": 180, "positions_from_the_learned_potential_A": [[-2.87, 0.69, 6.94], [-0.0, 2.74, 7.46], [-1.54, 1.73, 7.72], [-4.2, 1.73, 7.72], [-2.87, 8.58, 8.4], [-1.37, 0.25, 8.82], [-4.37, 0.25, 8.82], [-11.46, 4.03, 8.76], [-2.87, 2.65, 8.55], [-2.87, 7.09, 9.37], [-5.73, 9.03, 9.83], [-4.36, 4.74, 9.67], [-1.38, 4.73, 9.67], [-2.87, 3.7, 9.94], [-4.18, 6.36, 10.45], [-1.55, 6.36, 10.45], [-5.73, 1.39, 10.88], [-5.73, 7.39, 10.85], [-2.87, 2.95, 11.74], [-2.87, 5.92, 11.66], [-4.41, 1.9, 12.03], [-1.32, 1.9, 12.03], [-5.73, 8.34, 12.55], [-4.27, 0.3, 12.85], [-1.46, 0.3, 12.85], [-2.87, 4.53, 12.89], [-5.73, 2.71, 12.92], [-5.73, 7.24, 13.91], [-2.87, 9.06, 13.93], [-1.46, 4.84, 13.97], [-4.27, 4.84, 13.97], [-5.73, 3.8, 14.28], [-1.31, 6.43, 14.81], [-4.42, 6.43, 14.81], [-2.87, 1.41, 15.06], [-2.87, 7.48, 15.07], [-5.73, 2.94, 16.01], [-5.73, 5.94, 16.01], [-1.55, 1.9, 16.26], [-4.18, 1.9, 16.26], [-2.87, 8.34, 16.8], [-1.4, 0.3, 17.1], [-4.33, 0.3, 17.1], [-5.73, 4.53, 17.14], [-2.87, 2.71, 17.17], [-2.87, 7.24, 18.16], [-5.73, 9.06, 18.18], [-4.33, 4.84, 18.22], [-1.4, 4.84, 18.22], [-2.87, 3.8, 18.53], [-4.18, 6.43, 19.06], [-1.55, 6.43, 19.06], [-5.73, 1.41, 19.31], [-5.73, 7.48, 19.32], [-2.87, 2.94, 20.26], [-2.87, 5.94, 20.26], [-4.42, 1.9, 20.51], [-1.31, 1.9, 20.51], [-5.73, 8.34, 21.05], [-4.27, 0.3, 21.35], [-1.46, 0.3, 21.35], [-2.87, 4.53, 21.39], [-5.73, 2.71, 21.42], [-5.73, 7.24, 22.41], [-2.87, 9.06, 22.43], [-1.46, 4.84, 22.47], [-4.27, 4.84, 22.47], [-5.73, 3.78, 22.77], [-1.33, 6.44, 23.31], [-4.42, 6.43, 23.31], [-2.91, 1.4, 23.58], [-2.88, 7.49, 23.59], [-5.71, 2.87, 24.47], [-5.72, 5.92, 24.51], [-1.58, 1.91, 24.73], [-4.18, 1.84, 24.85], [-2.9, 8.3, 25.35], [-1.42, 0.3, 25.52], [-4.33, 0.29, 25.78], [-5.65, 4.44, 25.58], [-2.85, 2.67, 25.73], [-2.83, 7.16, 26.67], [-11.45, 8.91, 26.39], [-4.3, 4.71, 26.68], [-1.39, 4.77, 26.73], [-2.82, 3.71, 27.19], [-4.16, 6.31, 27.47], [-1.49, 6.36, 27.64], [-5.71, 7.32, 27.86], [-2.9, 5.65, 28.6], [-8.6, 0.69, 6.94], [-5.74, 2.74, 7.46], [-7.27, 1.73, 7.72], [-9.93, 1.73, 7.72], [-8.6, 8.58, 8.4], [-7.1, 0.25, 8.82], [-10.1, 0.25, 8.82], [-5.73, 4.03, 8.76], [-8.6, 2.65, 8.55], [-8.6, 7.09, 9.37], [-0.0, 9.03, 9.83], [-10.09, 4.74, 9.67], [-7.11, 4.73, 9.67], [-8.6, 3.7, 9.94], [-9.91, 6.36, 10.45], [-7.28, 6.36, 10.45], [-0.0, 1.39, 10.88], [-0.0, 7.39, 10.85], [-8.6, 2.95, 11.74], [-8.6, 5.92, 11.66], [-10.14, 1.9, 12.03], [-7.05, 1.9, 12.03], [0.0, 8.34, 12.55], [-10.0, 0.3, 12.85], [-7.19, 0.3, 12.85], [-8.6, 4.53, 12.89], [-11.46, 2.71, 12.92], [0.0, 7.24, 13.91], [-8.6, 9.06, 13.93], [-7.19, 4.84, 13.97], [-10.0, 4.84, 13.97], [0.0, 3.8, 14.28], [-7.04, 6.43, 14.81], [-10.15, 6.43, 14.81], [-8.6, 1.41, 15.06], [-8.6, 7.48, 15.07], [0.0, 2.94, 16.01], [0.0, 5.94, 16.01], [-7.29, 1.9, 16.26], [-9.91, 1.9, 16.26], [-8.6, 8.34, 16.8], [-7.14, 0.3, 17.1], [-10.06, 0.3, 17.1], [0.0, 4.53, 17.14], [-8.6, 2.71, 17.17], [-8.6, 7.24, 18.16], [0.0, 9.06, 18.18], [-10.06, 4.84, 18.22], [-7.14, 4.84, 18.22], [-8.6, 3.8, 18.53], [-9.91, 6.43, 19.06], [-7.29, 6.43, 19.06], [0.0, 1.41, 19.31], [0.0, 7.48, 19.32], [-8.6, 2.94, 20.26], [-8.6, 5.94, 20.26], [-10.15, 1.9, 20.51], [-7.04, 1.9, 20.51], [0.0, 8.34, 21.05], [-10.0, 0.3, 21.35], [-7.19, 0.3, 21.35], [-8.6, 4.53, 21.39], [0.0, 2.71, 21.42], [0.0, 7.24, 22.41], [-8.6, 9.06, 22.43], [-7.19, 4.84, 22.47], [-10.0, 4.84, 22.47], [-0.0, 3.81, 22.76], [-7.04, 6.43, 23.31], [-10.15, 6.43, 23.32], [-8.53, 1.39, 23.6], [-8.59, 7.49, 23.57], [-0.01, 2.91, 24.47], [-0.02, 5.94, 24.49], [-7.25, 1.87, 24.86], [-9.87, 1.95, 24.75], [-8.52, 8.37, 25.3], [-7.08, 0.31, 25.77], [-10.02, 0.32, 25.53], [-0.06, 4.49, 25.59], [-8.58, 2.69, 25.74], [-8.56, 7.17, 26.56], [-5.7, 0.01, 27.0], [-10.09, 4.77, 26.56], [-7.02, 4.66, 26.67], [-8.62, 3.83, 27.13], [-9.96, 6.35, 27.4], [-7.23, 6.3, 27.36], [-11.43, 7.52, 27.57], [-8.56, 5.5, 28.3], [-2.88, 1.82, 40.89], [-11.3, 5.87, 41.06], [-0.18, 2.32, 40.8], [-10.38, 4.02, 39.1], [-1.88, 0.12, 39.09], [-1.63, 3.48, 39.12], [-2.86, 1.84, 37.21], [-11.39, 5.71, 37.23], [-0.16, 2.36, 37.2], [-10.39, 4.01, 35.38], [-1.87, 0.13, 35.38], [-1.62, 3.49, 35.38], [-2.86, 1.85, 33.51], [-11.42, 5.64, 33.56], [-0.17, 2.34, 33.56], [-10.34, 3.9, 31.71], [-1.79, 0.18, 31.67], [-1.58, 3.49, 31.56], [-2.85, 1.85, 29.76], [-11.31, 5.61, 29.91], [-0.01, 2.19, 29.79], [-5.75, 4.09, 40.89], [-2.7, 8.13, 41.06], [-3.05, 4.59, 40.8], [-1.79, 6.29, 39.1], [-4.75, 2.39, 39.09], [-4.49, 5.74, 39.12], [-5.72, 4.11, 37.21], [-2.79, 7.98, 37.23], [-3.03, 4.62, 37.2], [-1.79, 6.28, 35.38], [-4.73, 2.4, 35.38], [-4.49, 5.76, 35.38], [-5.72, 4.11, 33.53], [-2.79, 8.01, 33.51], [-3.02, 4.62, 33.5], [-1.81, 6.3, 31.71], [-4.76, 2.36, 31.56], [-4.53, 5.77, 31.56], [-5.88, 4.04, 29.89], [-2.69, 8.23, 29.79], [-3.2, 4.53, 29.91], [-8.61, 6.36, 40.89], [-5.57, 1.33, 41.06], [-5.92, 6.85, 40.8], [-4.65, 8.56, 39.1], [-7.61, 4.66, 39.09], [-7.36, 8.01, 39.12], [-8.59, 6.38, 37.21], [-5.66, 1.17, 37.23], [-5.89, 6.89, 37.2], [-4.66, 8.55, 35.38], [-7.6, 4.67, 35.38], [-7.35, 8.03, 35.38], [-8.59, 6.38, 33.54], [-5.64, 1.21, 33.49], [-5.89, 6.91, 33.51], [-4.64, 8.59, 31.64], [-7.64, 4.57, 31.71], [-7.31, 8.09, 31.65], [-8.68, 6.34, 30.17], [-5.63, 1.31, 29.48], [-5.95, 6.94, 29.75], [-0.02, 8.62, 40.89], [-8.44, 3.6, 41.06], [-8.78, 0.05, 40.8], [-7.52, 1.75, 39.1], [-10.48, 6.92, 39.09], [-10.22, 1.21, 39.12], [-11.46, 8.64, 37.21], [-8.52, 3.44, 37.23], [-8.76, 0.09, 37.2], [-7.52, 1.74, 35.38], [-10.47, 6.93, 35.38], [-10.22, 1.22, 35.38], [-0.01, 8.63, 33.6], [-8.51, 3.42, 33.56], [-8.76, 0.09, 33.55], [-7.54, 1.75, 31.64], [-10.59, 6.9, 31.78], [-10.28, 1.08, 31.66], [-11.46, 8.4, 29.66], [-9.02, 2.44, 29.25], [-8.81, 0.08, 29.91]], "relaxed_positions_A": [[-2.87, 0.69, 6.94], [-0.0, 2.74, 7.46], [-1.54, 1.73, 7.72], [-4.2, 1.73, 7.72], [-2.87, 8.58, 8.4], [-1.37, 0.25, 8.82], [-4.37, 0.25, 8.82], [-11.46, 4.03, 8.76], [-2.87, 2.65, 8.55], [-2.87, 7.09, 9.37], [-5.73, 9.03, 9.83], [-4.36, 4.74, 9.67], [-1.38, 4.73, 9.67], [-2.87, 3.7, 9.94], [-4.18, 6.36, 10.45], [-1.55, 6.36, 10.45], [-5.73, 1.39, 10.88], [-5.73, 7.39, 10.85], [-2.87, 2.95, 11.74], [-2.87, 5.92, 11.66], [-4.41, 1.9, 12.03], [-1.32, 1.9, 12.03], [-5.73, 8.34, 12.55], [-4.27, 0.3, 12.85], [-1.46, 0.3, 12.85], [-2.87, 4.53, 12.89], [-5.73, 2.71, 12.92], [-5.73, 7.24, 13.91], [-2.87, 9.06, 13.93], [-1.46, 4.84, 13.97], [-4.27, 4.84, 13.97], [-5.73, 3.8, 14.28], [-1.31, 6.43, 14.81], [-4.42, 6.43, 14.81], [-2.87, 1.41, 15.06], [-2.87, 7.48, 15.07], [-5.73, 2.94, 16.01], [-5.73, 5.94, 16.01], [-1.55, 1.9, 16.26], [-4.18, 1.9, 16.26], [-2.87, 8.34, 16.8], [-1.4, 0.3, 17.1], [-4.33, 0.3, 17.1], [-5.73, 4.53, 17.14], [-2.87, 2.71, 17.17], [-2.87, 7.24, 18.16], [-5.73, 9.06, 18.18], [-4.33, 4.84, 18.22], [-1.4, 4.84, 18.22], [-2.87, 3.8, 18.53], [-4.18, 6.43, 19.06], [-1.55, 6.43, 19.06], [-5.73, 1.41, 19.31], [-5.73, 7.48, 19.32], [-2.87, 2.94, 20.26], [-2.87, 5.94, 20.26], [-4.42, 1.9, 20.51], [-1.31, 1.9, 20.51], [-5.73, 8.34, 21.05], [-4.27, 0.3, 21.35], [-1.46, 0.3, 21.35], [-2.87, 4.53, 21.39], [-5.73, 2.71, 21.42], [-5.73, 7.24, 22.41], [-2.87, 9.06, 22.43], [-1.46, 4.84, 22.47], [-4.27, 4.84, 22.47], [-5.73, 3.78, 22.78], [-1.32, 6.44, 23.31], [-4.42, 6.43, 23.31], [-2.92, 1.39, 23.6], [-2.88, 7.49, 23.58], [-5.71, 2.87, 24.47], [-5.72, 5.91, 24.52], [-1.59, 1.91, 24.75], [-4.19, 1.84, 24.86], [-2.93, 8.31, 25.34], [-1.43, 0.28, 25.52], [-4.36, 0.28, 25.78], [-5.67, 4.42, 25.58], [-2.86, 2.64, 25.78], [-2.85, 7.16, 26.64], [-11.47, 8.82, 26.33], [-4.32, 4.71, 26.7], [-1.41, 4.79, 26.73], [-2.83, 3.72, 27.21], [-4.18, 6.32, 27.47], [-1.52, 6.39, 27.61], [-5.75, 7.3, 27.89], [-2.91, 5.7, 28.61], [-8.6, 0.69, 6.94], [-5.74, 2.74, 7.46], [-7.27, 1.73, 7.72], [-9.93, 1.73, 7.72], [-8.6, 8.58, 8.4], [-7.1, 0.25, 8.82], [-10.1, 0.25, 8.82], [-5.73, 4.03, 8.76], [-8.6, 2.65, 8.55], [-8.6, 7.09, 9.37], [-0.0, 9.03, 9.83], [-10.09, 4.74, 9.67], [-7.11, 4.73, 9.67], [-8.6, 3.7, 9.94], [-9.91, 6.36, 10.45], [-7.28, 6.36, 10.45], [-0.0, 1.39, 10.88], [-0.0, 7.39, 10.85], [-8.6, 2.95, 11.74], [-8.6, 5.92, 11.66], [-10.14, 1.9, 12.03], [-7.05, 1.9, 12.03], [0.0, 8.34, 12.55], [-10.0, 0.3, 12.85], [-7.19, 0.3, 12.85], [-8.6, 4.53, 12.89], [-11.46, 2.71, 12.92], [0.0, 7.24, 13.91], [-8.6, 9.06, 13.93], [-7.19, 4.84, 13.97], [-10.0, 4.84, 13.97], [0.0, 3.8, 14.28], [-7.04, 6.43, 14.81], [-10.15, 6.43, 14.81], [-8.6, 1.41, 15.06], [-8.6, 7.48, 15.07], [0.0, 2.94, 16.01], [0.0, 5.94, 16.01], [-7.29, 1.9, 16.26], [-9.91, 1.9, 16.26], [-8.6, 8.34, 16.8], [-7.14, 0.3, 17.1], [-10.06, 0.3, 17.1], [0.0, 4.53, 17.14], [-8.6, 2.71, 17.17], [-8.6, 7.24, 18.16], [0.0, 9.06, 18.18], [-10.06, 4.84, 18.22], [-7.14, 4.84, 18.22], [-8.6, 3.8, 18.53], [-9.91, 6.43, 19.06], [-7.29, 6.43, 19.06], [0.0, 1.41, 19.31], [0.0, 7.48, 19.32], [-8.6, 2.94, 20.26], [-8.6, 5.94, 20.26], [-10.15, 1.9, 20.51], [-7.04, 1.9, 20.51], [0.0, 8.34, 21.05], [-10.0, 0.3, 21.35], [-7.19, 0.3, 21.35], [-8.6, 4.53, 21.39], [0.0, 2.71, 21.42], [0.0, 7.24, 22.41], [-8.6, 9.06, 22.43], [-7.19, 4.84, 22.47], [-10.0, 4.84, 22.47], [-0.0, 3.8, 22.77], [-7.04, 6.42, 23.31], [-10.15, 6.43, 23.32], [-8.55, 1.39, 23.62], [-8.58, 7.49, 23.56], [-0.02, 2.91, 24.48], [-0.02, 5.94, 24.51], [-7.27, 1.87, 24.88], [-9.88, 1.94, 24.77], [-8.52, 8.37, 25.29], [-7.09, 0.31, 25.79], [-10.04, 0.3, 25.52], [-0.07, 4.49, 25.6], [-8.61, 2.67, 25.77], [-8.59, 7.16, 26.54], [-5.73, 0.02, 27.03], [-10.11, 4.76, 26.6], [-7.07, 4.65, 26.62], [-8.64, 3.82, 27.15], [-9.95, 6.35, 27.42], [-7.25, 6.29, 27.3], [-11.43, 7.53, 27.65], [-8.54, 5.52, 28.31], [-2.82, 1.88, 40.96], [-11.24, 5.93, 41.12], [-0.12, 2.38, 40.87], [-10.32, 4.08, 39.17], [-1.81, 0.18, 39.16], [-1.56, 3.54, 39.18], [-2.79, 1.9, 37.27], [-11.32, 5.77, 37.3], [-0.09, 2.42, 37.26], [-10.33, 4.07, 35.44], [-1.8, 0.19, 35.44], [-1.56, 3.56, 35.44], [-2.82, 1.9, 33.55], [-11.35, 5.73, 33.63], [-0.12, 2.41, 33.61], [-10.29, 3.97, 31.77], [-1.77, 0.2, 31.72], [-1.52, 3.56, 31.62], [-2.82, 1.93, 29.82], [-11.32, 5.65, 29.97], [-0.04, 2.29, 29.88], [-5.68, 4.15, 40.96], [-2.64, 8.2, 41.12], [-2.98, 4.65, 40.87], [-1.72, 6.35, 39.17], [-4.68, 2.45, 39.16], [-4.43, 5.81, 39.18], [-5.66, 4.17, 37.27], [-2.73, 8.04, 37.3], [-2.96, 4.69, 37.26], [-1.73, 6.34, 35.44], [-4.67, 2.46, 35.44], [-4.42, 5.82, 35.44], [-5.66, 4.15, 33.56], [-2.75, 8.07, 33.58], [-2.97, 4.68, 33.56], [-1.74, 6.37, 31.78], [-4.73, 2.39, 31.63], [-4.46, 5.85, 31.56], [-5.75, 4.08, 29.96], [-2.67, 8.28, 29.84], [-3.07, 4.61, 29.95], [-8.55, 6.42, 40.96], [-5.5, 1.39, 41.12], [-5.85, 6.92, 40.87], [-4.59, 8.62, 39.17], [-7.55, 4.72, 39.16], [-7.29, 8.08, 39.18], [-8.53, 6.44, 37.27], [-5.59, 1.24, 37.3], [-5.83, 6.96, 37.26], [-4.59, 8.61, 35.44], [-7.54, 4.73, 35.44], [-7.29, 8.09, 35.44], [-8.54, 6.42, 33.57], [-5.59, 1.26, 33.55], [-5.83, 6.96, 33.55], [-4.58, 8.65, 31.68], [-7.58, 4.62, 31.73], [-7.26, 8.13, 31.67], [-8.63, 6.38, 30.16], [-5.57, 1.35, 29.41], [-5.9, 7.02, 29.79], [0.05, 8.69, 40.96], [-8.37, 3.66, 41.12], [-8.72, 0.11, 40.87], [-7.45, 1.82, 39.17], [-10.41, 6.99, 39.16], [-10.16, 1.27, 39.18], [-11.39, 8.71, 37.27], [-8.46, 3.5, 37.3], [-8.69, 0.15, 37.26], [-7.46, 1.8, 35.44], [-10.4, 7.0, 35.44], [-10.15, 1.29, 35.44], [0.04, 8.68, 33.63], [-8.44, 3.48, 33.6], [-8.7, 0.15, 33.59], [-7.49, 1.81, 31.65], [-10.53, 6.94, 31.78], [-10.23, 1.15, 31.71], [-11.46, 8.51, 29.69], [-9.05, 2.46, 29.32], [-8.79, 0.11, 29.94]], "largest_force_eV_per_A": 0.025}, "notes_on_the_results": {"warnings": ["Alone, the slab of Al₄CO₄ has states deep in its gap, as a face that isn't fully reconstructed does. Its bare levels, the dipole and the work may therefore be far from a real surface's, and so may the line-up where the crystals hardly bond.", "The joined cell has rearranged, moving an atom of Si in ZrSi₂ by 1.3 Å, and another search could end elsewhere."]}, "run_times": ["structure search with the learned potential PET-MAD and D3 (264 atoms): 797 s on 16 vCPUs (AMD EPYC).", "r²SCAN+rVV10 potentials and edges of a bulk crystal in our DFT code (18 atoms): 7 s on 16 vCPUs (AMD EPYC).", "HSE06 band edges of a bulk crystal in our DFT code (18 atoms): 10 s on 16 vCPUs (AMD EPYC).", "r²SCAN+rVV10 relaxation of a slab in our DFT code, 3 runs (84 to 264 atoms): 96 to 510 s each on 16 vCPUs (AMD EPYC, Intel Xeon).", "r²SCAN+rVV10 single point of a slab in our DFT code (264 atoms): 534 s on 60 vCPUs (Intel Xeon).", "r²SCAN+rVV10 single point of a slab in our DFT code, 2 runs (84 to 180 atoms): 63 to 146 s each on 16 vCPUs (AMD EPYC)."]}